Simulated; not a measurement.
{"title": "I dissolved in HfN, between its sites and at its vacancies", "series": ["I in conducting nitrides, at vacancies", "I in conducting nitrides, between the sites", "Light impurities in HfN, at Hf vacancies", "Light impurities in HfN, at N vacancies", "Light impurities in HfN, between the sites"], "method": "Plane-wave PAW DFT in VASP 6.6.1, in a neutral periodic cell of the ideal crystal, of fixed size, with no spin–orbit coupling. The supercells have no spin, though PBEsol tested the guest's main structures for a moment. The learned potentials PET-OMat-S 1.0 and PET-MAD-S 1.6 proposed structures and shaped the optimiser's steps, and give none of the values. r²SCAN relaxed them with quicker settings: a coarse 2×2×2 k-mesh, a smearing of 0.2 eV, a cutoff of 400 eV, and softer PAW datasets, some with fewer semicore shells. Those also gave the guest's force constants, by central differences with the host held still. Its final energies are single points at 500 eV, with the recommended or harder datasets, on a 6×6×6 mesh in the coarse mesh's density (Harris's energy), extrapolated from a smearing of 0.1 eV to none. For those each structure was given any symmetry that it had within 0.1 Å, and stretched to those datasets' lattice, which was relaxed at 800 eV. r²SCAN+rVV10, PBEsol and RPBE gave single points at those structures on the coarse mesh, stretched to each one's own lattice (for r²SCAN+rVV10 only to first order, by the pressure), and take r²SCAN's correction for the mesh and its force constants. Each relaxed its own gases and elements.", "search": "Each potential relaxed the guest from starts all over the crystal and within 2.8 Å of each vacancy, and shook the lowest forms. Forms with a neighbour of another element in the vacancy, and the guest at that neighbour's site, were also sought. r²SCAN screened the unlike low ones by single points, and relaxed the likeliest. A lower form can be missed, and the guest meets no other defect or guest. Twenty random cases were searched again, harder and from another seed but with the same potentials. They gave no lower interstitial, and one trap that was 0.04 eV lower. ", "definitions": "A solution energy is that of putting one guest atom in the crystal, in the lowest form found, and is positive where that costs energy. It's static unless it has the zero-point energies, of the guest and the gas alone. At a vacancy the guest may take the empty site or lie beside it, and the removed atom joins its own pure element (hexagonal close-packed Hf; N₂ gas), so those energies are lower in a crystal that is poor in that element, and the sites are not for one equilibrium. A binding energy is that gained when an interstitial guest meets a vacancy that is already there. A solubility is the guests per host atom in equilibrium with 1 bar of each named gas, for an ideal gas and guests that don't meet. Above about −2 it only says how far the guest's activity must fall for the solution to be dilute, and any compound that the guest forms with the host would cap it. Values at a temperature count the guest's own harmonic vibrations and its equivalent places, but not the host's vibrations, expansion, melting or changes of phase, which can be worth a decade or two. A relaxation volume is the defect's swelling of the crystal at a fixed shape: the rise in the cell's pressure times its volume, over the bulk modulus for an even scaling of the perfect crystal. A free crystal's can differ much where the crystal is anisotropic or its atoms shift under pressure, and a small one even in sign. The strain energy is roughly what the even swelling would release, and hasn't been taken off.", "known_errors": "We found no sound measurement for this sort of guest and host, so these values are unchecked. In tests, a still finer mesh moved solution and binding energies by up to 0.07 eV (6%) in eight cases, harder datasets at 600 eV by up to 0.04 eV (1%) in six, and a self-consistent density moved five solution energies by up to 0.03 eV (1%). Seventeen metals' vacancies were within 3% of a second program's. The fine mesh's own correction can be 0.6 eV (20 to 60%), so the other methods, which borrow it, aren't wholly independent. The cell's size wasn't tested. Relaxation volumes come from the coarse mesh, and were up to 12% off for five interstitials, and probably about 20% for copper's vacancy, though one doubtful test gave 50%.", "doubts": ["Some of these results are doubtful; see the notes after them."], "host": {"name": "HfN", "structure": "rock salt", "space_group": "Fm-3m (225)", "r²SCAN lattice constants, Å": [4.522, 4.522, 4.522], "r²SCAN bulk modulus, under a uniform stretch with no relaxation, GPa": 291, "supercell": "128 sites, about 13 Å or more from their images", "formation energy, eV per atom": {"r²SCAN": -1.92, "r²SCAN+rVV10": -2.01, "PBEsol": -1.9, "RPBE": -1.49}, "r²SCAN mean Bader charges, e": {"Hf": 1.97, "N": -1.97}}, "forms": {"as an interstitial": {"solution energy, eV": {"from I₂ gas": {"static": {"r²SCAN": 14.25, "r²SCAN+rVV10": 14.2, "PBEsol": 13.99, "RPBE": 13.69}, "with zero-point energies": {"r²SCAN": 14.29, "r²SCAN+rVV10": 14.24, "PBEsol": 14.03, "RPBE": 13.72}}, "from HI, leaving H₂": {"static": {"r²SCAN": 14.33, "r²SCAN+rVV10": 14.27, "PBEsol": 14.08, "RPBE": 13.73}, "with zero-point energies": {"r²SCAN": 14.36, "r²SCAN+rVV10": 14.3, "PBEsol": 14.11, "RPBE": 13.76}}}, "agreement": "r²SCAN, r²SCAN+rVV10, PBEsol and RPBE put the static solution energy from I₂ gas from 13.69 to 14.25 eV, a spread of 4% of r²SCAN's value.", "log₁₀ of the solubility in this form": {"under I₂": {"100 °C": {"r²SCAN": -197.3, "r²SCAN+rVV10": -196.6, "PBEsol": -193.9, "RPBE": -189.7}, "400 °C": {"r²SCAN": -111.3, "r²SCAN+rVV10": -111.0, "PBEsol": -109.4, "RPBE": -107.1}, "800 °C": {"r²SCAN": -71.4, "r²SCAN+rVV10": -71.2, "PBEsol": -70.2, "RPBE": -68.8}}, "under HI and H₂": {"100 °C": {"r²SCAN": -199.0, "r²SCAN+rVV10": -198.2, "PBEsol": -195.6, "RPBE": -190.9}, "400 °C": {"r²SCAN": -112.5, "r²SCAN+rVV10": -112.0, "PBEsol": -110.6, "RPBE": -108.0}, "800 °C": {"r²SCAN": -72.3, "r²SCAN+rVV10": -72.0, "PBEsol": -71.1, "RPBE": -69.5}}}, "r²SCAN's lowest form": {"form": "The guest is on a site of N, 0.12 Å from its centre. An atom of N (3.6 Å from the guest) lies off the sites, or shares one.", "guest's nearest atoms' distances, Å": {"Hf": [2.59, 2.59, 2.59, 2.62, 2.62, 2.63], "N": [3.11, 3.17, 3.17, 3.21, 3.21, 3.23, 3.23, 3.27, 3.27, 3.3, 3.3, 3.32]}, "guest's Bader charge, e": -0.82, "guest's Bader volume, Å³": 21.8, "quanta of the guest's vibrations, meV": [28, 29, 30], "relaxation volume, Å³": 37.9, "strain energy of the fixed cell, eV": 0.89, "atoms around the guest (x y z from it, Å)": "Hf 0.24 0.24 2.56; Hf -2.58 0.11 -0.14; Hf 0.11 -2.58 -0.14; Hf 0.10 2.62 -0.04; Hf 2.62 0.10 -0.04; Hf 0.11 0.11 -2.62; N -2.20 -2.20 -0.06; N -2.45 0.25 1.98; N 0.25 -2.45 1.98; N 0.06 -2.17 -2.36; N -2.17 0.06 -2.36; N 2.36 -2.22 -0.08; N -2.22 2.36 -0.08; N 0.08 2.39 2.23; N 2.39 0.08 2.23; N 2.35 0.06 -2.32; N 0.06 2.35 -2.32; N 2.35 2.35 -0.07"}}, "at the Hf vacancy": {"lone vacancy's formation energy, eV": {"r²SCAN": 1.42, "r²SCAN+rVV10": 1.7, "PBEsol": 2.29, "RPBE": 1.2}, "solution energy, with the making of the vacancy, eV": {"from I₂ gas": {"static": {"r²SCAN": 8.67, "r²SCAN+rVV10": 8.6, "PBEsol": 9.1, "RPBE": 8.51}, "with zero-point energies": {"r²SCAN": 8.69, "r²SCAN+rVV10": 8.62, "PBEsol": 9.12, "RPBE": 8.53}}, "from HI, leaving H₂": {"static": {"r²SCAN": 8.75, "r²SCAN+rVV10": 8.67, "PBEsol": 9.19, "RPBE": 8.55}, "with zero-point energies": {"r²SCAN": 8.76, "r²SCAN+rVV10": 8.69, "PBEsol": 9.21, "RPBE": 8.57}}}, "binding energy, eV": {"static": {"r²SCAN": 7.0, "r²SCAN+rVV10": 7.3, "PBEsol": 7.18, "RPBE": 6.38}, "with zero-point energies": {"r²SCAN": 7.01, "r²SCAN+rVV10": 7.31, "PBEsol": 7.2, "RPBE": 6.4}}, "agreement": "r²SCAN, r²SCAN+rVV10, PBEsol and RPBE put the static binding energy from 6.38 to 7.30 eV, a spread of 13% of r²SCAN's value.", "log₁₀ of the vacancies per host atom that would trap half of the guests": {"100 °C": {"r²SCAN": -94.1, "r²SCAN+rVV10": -98.1, "PBEsol": -96.6, "RPBE": -85.8}, "400 °C": {"r²SCAN": -52.0, "r²SCAN+rVV10": -54.2, "PBEsol": -53.3, "RPBE": -47.3}, "800 °C": {"r²SCAN": -32.4, "r²SCAN+rVV10": -33.8, "PBEsol": -33.3, "RPBE": -29.5}}, "in r²SCAN": {"form": "The guest is on a site of Hf, 0.0 Å from its centre.", "guest's nearest atoms' distances, Å": {"N": [2.64, 2.64, 2.64, 2.64, 2.64, 2.64], "Hf": [3.07, 3.07, 3.07, 3.07, 3.07, 3.07, 3.07, 3.07, 3.07, 3.07, 3.07, 3.07]}, "guest's Bader charge, e": -0.61, "guest's Bader volume, Å³": 21.4, "quanta of the guest's vibrations, meV": [18, 18, 18], "relaxation volume, Å³": 15.4, "strain energy of the fixed cell, eV": 0.15, "atoms around the guest (x y z from it, Å)": "N 2.64 0.00 0.00; N 0.00 2.64 0.00; N 0.00 0.00 -2.64; N 0.00 0.00 2.64; N 0.00 -2.64 0.00; N -2.64 0.00 0.00; Hf 0.00 2.17 2.17; Hf 0.00 -2.17 -2.17; Hf 2.17 0.00 2.17; Hf 2.17 -2.17 0.00; Hf -2.17 0.00 -2.17; Hf -2.17 2.17 0.00; Hf 2.17 2.17 0.00; Hf 2.17 0.00 -2.17; Hf 0.00 2.17 -2.17; Hf -2.17 -2.17 0.00; Hf -2.17 0.00 2.17; Hf 0.00 -2.17 2.17"}}, "at the N vacancy": {"lone vacancy's formation energy, eV": {"r²SCAN": 3.41, "r²SCAN+rVV10": 3.6, "PBEsol": 3.45, "RPBE": 2.6}, "solution energy, with the making of the vacancy, eV": {"from I₂ gas": {"static": {"r²SCAN": 11.88, "r²SCAN+rVV10": 11.85, "PBEsol": 11.17, "RPBE": 10.92}, "with zero-point energies": {"r²SCAN": 11.92, "r²SCAN+rVV10": 11.89, "PBEsol": 11.21, "RPBE": 10.96}}, "from HI, leaving H₂": {"static": {"r²SCAN": 11.96, "r²SCAN+rVV10": 11.92, "PBEsol": 11.26, "RPBE": 10.96}, "with zero-point energies": {"r²SCAN": 11.99, "r²SCAN+rVV10": 11.95, "PBEsol": 11.29, "RPBE": 11.0}}}, "binding energy, eV": {"static": {"r²SCAN": 5.78, "r²SCAN+rVV10": 5.95, "PBEsol": 6.28, "RPBE": 5.37}, "with zero-point energies": {"r²SCAN": 5.78, "r²SCAN+rVV10": 5.95, "PBEsol": 6.27, "RPBE": 5.37}}, "agreement": "r²SCAN, r²SCAN+rVV10, PBEsol and RPBE put the static binding energy from 5.37 to 6.28 eV, a spread of 16% of r²SCAN's value.", "log₁₀ of the vacancies per host atom that would trap half of the guests": {"100 °C": {"r²SCAN": -77.0, "r²SCAN+rVV10": -79.3, "PBEsol": -83.7, "RPBE": -71.4}, "400 °C": {"r²SCAN": -42.2, "r²SCAN+rVV10": -43.5, "PBEsol": -45.9, "RPBE": -39.1}, "800 °C": {"r²SCAN": -26.0, "r²SCAN+rVV10": -26.9, "PBEsol": -28.4, "RPBE": -24.1}}, "in r²SCAN": {"form": "The guest is on a site of N, 0.0 Å from its centre.", "guest's nearest atoms' distances, Å": {"Hf": [2.59, 2.59, 2.59, 2.59, 2.59, 2.59], "N": [3.21, 3.21, 3.21, 3.21, 3.21, 3.21, 3.21, 3.21, 3.21, 3.21, 3.21, 3.21]}, "guest's Bader charge, e": -0.79, "guest's Bader volume, Å³": 21.4, "quanta of the guest's vibrations, meV": [29, 29, 29], "relaxation volume, Å³": 23.9, "strain energy of the fixed cell, eV": 0.35, "atoms around the guest (x y z from it, Å)": "Hf -2.59 0.00 0.00; Hf 0.00 -2.59 0.00; Hf 0.00 0.00 2.59; Hf 0.00 0.00 -2.59; Hf 0.00 2.59 0.00; Hf 2.59 0.00 0.00; N 0.00 2.27 2.27; N 0.00 -2.27 -2.27; N 2.27 0.00 2.27; N 2.27 -2.27 0.00; N -2.27 0.00 -2.27; N -2.27 2.27 0.00; N 2.27 2.27 0.00; N 2.27 0.00 -2.27; N 0.00 2.27 -2.27; N -2.27 -2.27 0.00; N -2.27 0.00 2.27; N 0.00 -2.27 2.27"}}}, "notes_on_the_results": {"doubts": ["In the lowest interstitial at least one of the host's atoms has left its own site, which may take a high barrier. The values assume that such an atom stays near, though it may go off altogether and leave the guest with a vacancy.", "The fixed cell holds 0.89 eV of strain with the lowest interstitial, and in a larger one its energy would probably be lower by half of that or more.", "The fixed cell holds 0.35 eV of strain with the guest at the N vacancy, and in a larger one its energy would probably be lower by half of that or more."]}, "run_times": ["a perfect crystal, relaxed in r²SCAN in VASP, 3 runs (2 atoms): 105 to 262 s each on 32 vCPUs (AMD EPYC, Intel Xeon).", "a perfect crystal, relaxed in PBEsol in VASP, 2 runs (2 atoms): 87 to 167 s each on 32 vCPUs (AMD EPYC).", "a perfect crystal, relaxed in RPBE in VASP, 2 runs (2 atoms): 69 to 115 s each on 32 vCPUs (AMD EPYC).", "a perfect crystal, relaxed in r²SCAN+rVV10 in VASP, 2 runs (2 atoms): 176 to 200 s each on 32 vCPUs (AMD EPYC).", "a reference gas, relaxed in r²SCAN in VASP, with its vibrations, 4 runs (2 atoms): 191 to 381 s each on 16 vCPUs (AMD EPYC, Intel Xeon).", "a reference gas, relaxed in PBEsol in VASP, with its vibrations, 4 runs (2 atoms): 65 to 195 s each on 16 vCPUs (AMD EPYC).", "a reference gas, relaxed in RPBE in VASP, with its vibrations, 4 runs (2 atoms): 65 to 185 s each on 16 vCPUs (AMD EPYC).", "a reference gas, relaxed in r²SCAN+rVV10 in VASP, with its vibrations, 4 runs (2 atoms): 435 to 1,448 s each on 16 vCPUs (AMD EPYC, Intel Xeon).", "single points in r²SCAN and r²SCAN+rVV10 in VASP, with Bader charges by critic2, and r²SCAN's levels on the fine mesh, 8 runs (127 to 129 atoms): 4,061 to 11,278 s each on 32 vCPUs (AMD EPYC, Intel Xeon).", "a PBEsol single point in VASP, on the coarse mesh, 8 runs (127 to 129 atoms): 994 to 2,064 s each on 16 vCPUs (AMD EPYC, Intel Xeon).", "a RPBE single point in VASP, on the coarse mesh, 8 runs (127 to 129 atoms): 1,107 to 1,944 s each on 16 vCPUs (AMD EPYC, Intel Xeon).", "a search for forms and paths with the learned potential PET-OMat-S 1.0, which only proposes structures (129 atoms): 2,696 s on 8 vCPUs (AMD EPYC).", "a search for forms and paths with the learned potential PET-MAD-S 1.6, which only proposes structures (129 atoms): 4,631 s on 8 vCPUs (Intel Xeon).", "the choice of the next runs, with any further paths from the learned potential PET-OMat-S 1.0, 6 runs: 3 to 9 s each on 4 vCPUs (AMD EPYC).", "a r²SCAN single point in VASP, to screen a proposed structure, 34 runs (128 to 129 atoms): 849 to 2,748 s each on 16 vCPUs (AMD EPYC, Intel Xeon).", "a r²SCAN relaxation in VASP, with the guest's force constants, 7 runs (128 to 129 atoms): 1,826 to 5,664 s each on 32 vCPUs (AMD EPYC, Intel Xeon).", "a r²SCAN search for a saddle in VASP, with the guest's force constants and a descent to its ends, 2 runs (129 atoms): 7,216 to 11,305 s each on 32 vCPUs (AMD EPYC).", "PBEsol single points in VASP, with and without spin, 4 runs (128 to 129 atoms): 1,978 to 2,206 s each on 16 vCPUs (AMD EPYC).", "a search for single sites' forms with the learned potential PET-MAD-S 1.6, which only proposes structures, 2 runs (127 atoms): 495 to 572 s each on 4 vCPUs (AMD EPYC).", "a search for single sites' forms with the learned potential PET-OMat-S 1.0, which only proposes structures, 2 runs (127 atoms): 479 to 547 s each on 4 vCPUs (AMD EPYC).", "a r²SCAN relaxation in VASP, 2 runs (127 atoms): 927 to 1,387 s each on 32 vCPUs (AMD EPYC).", "a search for the guest's forms at a vacancy with the learned potential PET-OMat-S 1.0, which only proposes structures, 4 runs (128 atoms): 107 to 224 s each on 8 vCPUs (AMD EPYC, Intel Xeon).", "a search for the guest's forms at a vacancy with the learned potential PET-MAD-S 1.6, which only proposes structures, 2 runs (128 atoms): 214 to 225 s each on 8 vCPUs (AMD EPYC, Intel Xeon)."]}